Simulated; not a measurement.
{"property": "nucleation of a metal on a surface: a small cluster, flat against heaped", "metal": "Cu", "atoms": 5, "substrate": "bare α-Al₂O₃(0001)", "series": ["Cu clusters on bare α-Al₂O₃(0001), by the number of atoms", "Clusters of 5 atoms on bare α-Al₂O₃(0001), by the metal", "Clusters of 5 Cu atoms, by the substrate"], "slab": "The slab was cut from the bulk crystal, with 4 Al–O₃–Al layers, of which the lowest is held. Its back is bare and relaxed. Its cell has 140 atoms.", "method": "Plane-wave PAW DFT, with a dipole correction, a 2×2 k-mesh and 0.03 eV of Gaussian smearing, from which the energies are extrapolated to none. r²SCAN+rVV10 (cutoff 570 eV) chose the structures. PBEsol (510 eV) and rev-vdW-DF2 (510 eV) relaxed those again wherever they give a value, with no wider search. All are on r²SCAN+rVV10's lattice. In the DFT code each final energy had a search for lower electronic states with collinear spins, which doesn't try every magnetic order. There is no spin–orbit, zero-point or thermal term, and no vibrations were calculated. The free atom is in each method's lowest state, which needn't be the real atom's.", "search": "The learned potentials PET-MAD-S v1.6.0 and PET-OMat-S v1.0.0 (with D3) and a third one relaxed 470 random, grown and altered starts, and any that split or came within 4.3 Å of its periodic image was dropped. r²SCAN+rVV10 at 450 eV on a 1×1 k-mesh shifted off Γ began to relax 22 of their low structures, and went on with 8, of which 2 had the full settings. A potential also chose some of the relaxations' steps, but every structure here ends on DFT's own forces (at most 0.06 eV/Å, or 0.08 in the other relaxed methods).", "definitions": "A cluster is heaped if an atom sits on top of others, or stands over 1.2 Å above one and clearly further from the slab, so an upright one counts. Any other is called flat, and can be tilted, puckered or even three-dimensional. Either may be a saddle. One under which a bond of the slab has parted counts apart, as reacted. Reactions, alloying and defects weren't searched for. But for their difference, the energies are of the lower of flat and heaped, and a positive binding is a gain.", "known_errors": "This method missed our own marks against measurements. In r²SCAN+rVV10, dimers' binding on metals had a median error of 47% (0.09 eV; always guessing the measured median gives 34%), too strong in 6 of 14, with the right sign in 10 of 11 changes over 0.1 eV. Lone atoms' binding, nearly all on metals, had a median error of 26% (0.53 eV; always guessing the measured median gives 15%), too strong in 21 of 26, with the right sign in 48 of 62 changes over 0.1 eV. Whether the flat cluster of six is the lower gave the observed wetting in 50 of 59 pairs, and wrongly said 'wets' in 9 and 'does not wet' in 0, while guessing that metals alone are wetted gets 50. No nitride, silica or passivated face was among these. A search of twice the effort from another seed, on 25 random pairs of this sort, ended over 0.1 eV lower for 8 of 129 structures and as much higher for 1 (by at most 1.2 eV, or 11% of that one's binding against free atoms). It found 6 forms that the first hadn't, and missed 3. With a denser mesh (and a metal one layer thicker) or a wider sheet, the binding per atom of 12 clusters of four against free atoms moved by at most 0.09 eV (2%). Heaped less flat moved by at most 0.11 eV (10% of its mean size), but for one case whose new search missed the lowest heap, by 2.0 eV.", "note": "Its flat form's atoms differ in height by 1.4 Å, so that form isn't a level layer.", "energies_eV": {"heaped less flat, for the whole cluster (positive if flat is lower)": {"r²SCAN+rVV10": 0.35, "PBEsol": 0.3, "rev-vdW-DF2": 0.31}, "binding per atom, against lone adatoms": {"r²SCAN+rVV10": 1.34, "PBEsol": 1.48, "rev-vdW-DF2": 1.32}, "binding of the last atom, against a lone adatom": {"r²SCAN+rVV10": 1.77, "PBEsol": 1.8, "rev-vdW-DF2": 1.55}, "energy per atom over the bulk metal": {"r²SCAN+rVV10": 1.39, "PBEsol": 1.39, "rev-vdW-DF2": 1.21}, "binding per atom, against free atoms": {"r²SCAN+rVV10": 2.75, "PBEsol": 2.69, "rev-vdW-DF2": 2.39}, "binding against two clusters, of 3 and 2 atoms": {"r²SCAN+rVV10": 1.69, "PBEsol": 1.62, "rev-vdW-DF2": 1.26}}, "agreement_on_the_sign": {"heaped less flat, for the whole cluster (positive if flat is lower)": "all 3 methods agree", "binding per atom, against lone adatoms": "all 3 methods agree"}, "structures_in_r²SCAN+rVV10": {"surface_cell_ang": [[12.58, 0.0], [-6.29, 10.89]], "flat": {"shape": "three-dimensional", "raised_atoms": 0, "distances_between_neighbours_ang": [2.34, 2.34, 2.36, 2.38, 2.4, 2.42, 2.53], "each_atom's_nearest_in_the_slab_ang": ["O 2.12, O 2.16", "Al 2.54", "O 2.08, O 2.19, O 2.22", "Al 2.54", "O 2.07"], "heights_over_the_clean_slab's_highest_atom_but_H_ang": [1.48, 2.57, 1.38, 2.75, 1.8], "largest_move_of_a_slab_atom_but_H_ang": 0.43, "bader_charge_e": 0.01, "atoms'_Hirshfeld_moments_muB": [0.0, 0.1, 0.1, 0.1, 0.2], "moment_of_the_cell_muB": 1.0, "highest_filled_and_lowest_empty_level_on_the_mesh_from_the_vacuum_eV": [-4.65, -4.08], "binding_within_the_cluster_lifted_off_and_frozen_eV": 8.92, "binding_of_that_frozen_cluster_to_the_slab_eV": 4.84, "distance_to_its_periodic_image_ang": 8.6, "atoms_from_its_middle_ang": ["Cu 2.06 1.19 -0.52", "Cu 0.78 -0.49 0.58", "Cu -0.78 -1.87 -0.62", "Cu -1.73 -0.24 0.76", "Cu -0.33 1.41 -0.20"], "nearest_slab_atoms_ang": ["O -0.42 2.08 -2.16", "O 0.47 -2.51 -2.15", "O 2.39 2.54 -2.12", "O 1.50 0.10 -2.29", "O -1.19 -0.52 -2.29", "O -2.05 -2.92 -2.10", "Al -2.69 0.06 -1.58", "Al 1.75 -1.47 -1.56", "Al 0.85 3.17 -1.63", "O 4.01 0.56 -2.10", "Al -0.93 -1.98 -3.42", "Al 2.65 1.07 -3.40", "Al -0.04 0.57 -3.12", "O -2.98 1.67 -2.15"]}, "heaped": {"shape": "three-dimensional", "raised_atoms": 1, "distances_between_neighbours_ang": [2.31, 2.33, 2.36, 2.36, 2.37, 2.39, 2.51, 2.52, 2.53], "each_atom's_nearest_in_the_slab_ang": ["O 2.12", "O 2.02", "O 1.94", "Al 2.47", "O 4.01"], "heights_over_the_clean_slab's_highest_atom_but_H_ang": [1.81, 1.67, 1.71, 2.89, 3.56], "largest_move_of_a_slab_atom_but_H_ang": 0.67, "bader_charge_e": 0.12, "atoms'_Hirshfeld_moments_muB": [0.2, 0.1, 0.1, 0.1, 0.2], "moment_of_the_cell_muB": 1.0, "highest_filled_and_lowest_empty_level_on_the_mesh_from_the_vacuum_eV": [-3.96, -3.33], "binding_within_the_cluster_lifted_off_and_frozen_eV": 9.13, "binding_of_that_frozen_cluster_to_the_slab_eV": 4.27, "distance_to_its_periodic_image_ang": 8.9, "atoms_from_its_middle_ang": ["Cu 1.16 0.59 -0.52", "Cu -1.03 1.55 -0.66", "Cu -0.84 -0.96 -0.62", "Cu 1.13 -1.52 0.56", "Cu -0.41 0.34 1.23"], "nearest_slab_atoms_ang": ["O -1.28 -0.82 -2.50", "O -0.51 1.82 -2.59", "O 1.38 -0.18 -2.48", "Al 1.66 -1.82 -1.83", "Al 0.78 2.83 -1.92", "O -3.07 1.39 -2.49", "O 2.30 2.26 -2.52", "O 0.40 -2.83 -2.50", "O -2.16 3.81 -2.44", "Al -0.10 0.25 -3.40", "Al -2.89 -0.26 -3.00", "Al -1.95 2.37 -3.65", "O -2.20 -3.27 -2.46", "Al -0.99 -2.35 -3.62"]}}, "lone_adatom": {"binding_against_the_free_atom_eV": {"r²SCAN+rVV10": 1.41, "PBEsol": 1.2, "rev-vdW-DF2": 1.07}, "in_r²SCAN+rVV10": {"each_atom's_nearest_in_the_slab_ang": ["O 2.03, O 2.24"], "heights_over_the_clean_slab's_highest_atom_but_H_ang": [1.51], "largest_move_of_a_slab_atom_but_H_ang": 0.37, "bader_charge_e": 0.06, "atoms'_Hirshfeld_moments_muB": [0.6], "moment_of_the_cell_muB": 1.0, "highest_filled_and_lowest_empty_level_on_the_mesh_from_the_vacuum_eV": [-4.39, -2.95]}}, "free_atom's_unpaired_electrons": {"r²SCAN+rVV10": 1.0, "PBEsol": 1.0, "rev-vdW-DF2": 1.0, "HSE06+D3(BJ)": 1.0}, "bulk_metal_cohesive_energy_eV": {"r²SCAN+rVV10": 4.14, "PBEsol": 4.08, "rev-vdW-DF2": 3.6}, "clean_slab_in_r²SCAN+rVV10": {"band_edges_from_the_vacuum_on_a_3x3_mesh_through_Gamma_eV": [-6.64, -1.28]}, "other_runs": "Those of the lone adatom, the clean slab and the other references are in this pair's record of two atoms, and each smaller cluster's in its own.", "run_times": ["relaxations with a learned potential, and not DFT, 5 runs (145 atoms): 2 to 33 s each on one shared H100.", "search for a cluster's structures on the learned potential PET-MAD-S v1.6.0 (145 atoms): 1,105 s on 8 vCPUs (AMD EPYC).", "search for a cluster's structures on the learned potential PET-OMat-S v1.0.0 (145 atoms): 906 s on 8 vCPUs (AMD EPYC).", "r²SCAN+rVV10 points of a first look at a cluster, in the DFT code, 9 runs (145 atoms): 83 to 123 s each on 8 vCPUs (AMD EPYC).", "r²SCAN+rVV10 points of a first look at a cluster (first steps chosen on PET-MAD-S v1.6.0, corrected to them), in the DFT code, 8 runs (145 atoms): 101 to 146 s each on 8 vCPUs (AMD EPYC).", "r²SCAN+rVV10 points of a first look at a cluster (first steps chosen on PET-OMat-S v1.0.0, corrected to them), in the DFT code, 5 runs (145 atoms): 101 to 107 s each on 8 vCPUs (AMD EPYC).", "r²SCAN+rVV10 points that relax a cluster (first steps chosen on PET-OMat-S v1.0.0, corrected to them), in the DFT code, 3 runs (145 atoms): 127 to 181 s each on 8 vCPUs (AMD EPYC).", "r²SCAN+rVV10 points that relax a cluster (first steps chosen on PET-MAD-S v1.6.0, corrected to them), in the DFT code, 3 runs (145 atoms): 124 to 273 s each on 8 vCPUs (AMD EPYC).", "r²SCAN+rVV10 points that relax a cluster, in the DFT code, 2 runs (145 atoms): 158 to 221 s each on 8 vCPUs (AMD EPYC).", "r²SCAN+rVV10 points that relax a cluster, with the search for lower states (first steps chosen on PET-OMat-S v1.0.0, corrected to them), in the DFT code (145 atoms): 534 s on 16 vCPUs (AMD EPYC).", "r²SCAN+rVV10 points that relax a cluster, with the search for lower states, in the DFT code (145 atoms): 410 s on 16 vCPUs (AMD EPYC).", "PBEsol points that relax a cluster, with the search for lower states (first steps chosen on PET-OMat-S v1.0.0, corrected to them), in the DFT code (145 atoms): 353 s on 16 vCPUs (AMD EPYC).", "rev-vdW-DF2 points that relax a cluster, with the search for lower states (first steps chosen on PET-OMat-S v1.0.0, corrected to them), in the DFT code (145 atoms): 675 s on 16 vCPUs (AMD EPYC).", "r²SCAN+rVV10 single points of a cluster lifted off its slab, with the search for lower states, in the DFT code, 2 runs (5 atoms): 52 to 88 s each on 8 vCPUs (AMD EPYC).", "PBEsol points that relax a cluster, with the search for lower states, in the DFT code (145 atoms): 288 s on 16 vCPUs (AMD EPYC).", "rev-vdW-DF2 points that relax a cluster, with the search for lower states, in the DFT code (145 atoms): 228 s on 16 vCPUs (AMD EPYC)."]}